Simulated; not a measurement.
{"material": "I4/mmm TiH₂(101) on P6₃mc MgTe(11-20)", "family": "metals on semiconductors and insulators", "design": {"substrate": "MgTe", "film": "TiH2", "fit": 1}, "method": "One abrupt interface between two stoichiometric slabs in vacuum, at 0 K, with the film strained to the substrate. Indices are on the axes of each space group's standard setting. Each crystal was relaxed beforehand in r²SCAN+rVV10 in VASP. The learned potential PET-MAD ranked its faces and endings, and with D3 chose the arrangement, and but for magnetic metals and some other magnets set the film's thinning and inner displacements and each slab's far face, which DFT holds as they are. r²SCAN+rVV10 in our DFT code (PAW, 480 eV, dipole correction) relaxed up to 6 Å on each side of the interface, and the same atoms of each slab alone, for up to three pairs of endings. The values are those of the pair with the highest work of separation less the cost of its two cuts, which is the potential's less what the bare slabs gain in DFT. Band edges are those of the unstrained bulk crystals in HSE06, plus any spin–orbit shift from r²SCAN in VASP, lined up by the atoms' potentials in each slab's middle, and followed to the interface along any field there.", "check_against_measurements": {"summary": "The barriers were compared with published measurements on 249 pairs, whatever face was measured and with a pair's two barriers related by its measured gap, and were 0.45 eV off for electrons and 0.53 for holes (root mean square), with the largest misses on wide gaps. Their differences between two substrates under one metal beat predicting none, though for electrons only narrowly without the gaps of over 5 eV, but those between two metals on one substrate didn't: they were 0.44 eV off against 0.38, though 70% of those measured at 0.2 eV or more had the right sign. The works were compared with those of 62 pairs, mostly from liquid drops on ceramics or glass and then raised by 28% (the median by which the solid metals' calculated surface energies exceed their liquids' measured surface tensions), and were 0.76 J/m² too high on average, most of all on nitrides, SiC and diamond, and their differences were worse than predicting none (1.04 against 0.54 J/m²). The dipole is unchecked. Where two metals' barriers were calculated to differ by 0.65 eV or more, the measured difference was typically a third of that, so a ranking of metals is the calculation's, and may not hold in real contacts. The 25 electron barriers that were calculated at 0.6 eV or less, with 1.5 eV or more for holes, were 0.5 eV too low on average. About a fifth of the library was added after this comparison: most of its magnets, ordered alloys and semimetals, every crystal of over 24 atoms, and those with Pr, Nd or a noble gas. Eleven electron barriers with those metals, seven of them Cr's, were then 0.77 eV off, or 0.43 without Cr on BN, which was 2.2 eV too low. Three more were stopped unfinished.", "properties": {"electron barrier": {"bar": "missed, with an error in a change of substrate of 0.63 eV, against a bar of 0.40 and 1.31 for predicting no change", "least_change_taken_as_resolved": "0.65 eV"}, "hole barrier": {"bar": "missed, with an error in a change of substrate of 0.80 eV, against a bar of 0.40 and 1.71 for predicting no change", "least_change_taken_as_resolved": "0.8 eV"}}, "failed": {"a barrier's change between two metals on one substrate": "an error of 0.44 eV, against a bar of 0.40 and 0.38 for predicting no change", "work of separation": "an error in a change of 1.04 J/m², against a bar of 0.45 and 0.54 for predicting no change"}}, "known_limit": "Against measurements of liquid metals on crystals with a gap, this method's works of separation did worse than predicting no change. They are those of ideal, clean faces, and can be many times the measured ones, above all on diamond, SiC and nitrides.", "warnings": ["Nothing tests how far the two crystals would react in time, or whether this interface could be grown. Other faces, endings or oxygen contents can give very different values."], "substrate": {"formula": "MgTe", "space_group": "P6_3mc", "lattice_lengths_A": [4.554, 4.554, 7.436], "face": "(11-20)", "cells_in_the_ending": 1, "outer_planes_before_relaxing": "Mg₂Te₂, Mg₂Te₂ at 2.3 Å", "on_the_relaxed_bare_face": "each element's outermost atom lies at a depth of 0.0 Å for Te and 0.7 Å for Mg", "hse06_gap_eV": 3.11, "r2scan_rvv10_gap_without_spin_orbit_coupling_eV": 3.15, "spin_orbit_coupling_included": true, "bare_ionisation_energy_eV": 6.21, "bare_electron_affinity_eV": 3.1}, "film": {"formula": "TiH2", "space_group": "I4/mmm", "lattice_lengths_A": [3.194, 3.194, 4.168], "face": "(101)", "cells_in_the_ending": 1, "outer_planes_before_relaxing": "H, Ti at 0.6 Å, H at 1.3 Å, H at 2.5 Å", "on_the_relaxed_bare_face": "each element's outermost atom lies at a depth of 0.0 Å for H and 0.8 Å for Ti", "note": "The lattice lengths are the unstrained crystal's, and the bare levels the strained film's.", "bare_work_function_eV": 4.14}, "fit": "14 cells of TiH₂(101) on 2 of MgTe(11-20), with [3-1-3] along [1-100], in 117.3 Å² and 232 atoms; the film is strained by +2.1% and −2.1% in the plane and −0.2% along its normal", "values": {"electron_barrier_eV": 1.17, "hole_barrier_eV": 1.94, "work_of_separation_J_per_m2": 0.54, "shortest_distance_across_A": 2.0, "interface_dipole_eV": -0.13}, "standard_errors": {}, "definitions": {"electron_barrier_eV": "The substrate's conduction edge less the Fermi level.", "hole_barrier_eV": "The Fermi level less the substrate's valence edge.", "work_of_separation_J_per_m2": "The energy to part the interface into two relaxed slabs, with the film still strained.", "shortest_distance_across_A": "The shortest distance between an atom of the substrate and one of the film.", "interface_dipole_eV": "How far joining raises the film's levels against the substrate's, from where a common vacuum level puts them."}, "search": ["the learned potential PET-MAD, with D3's dispersion, relaxed 32 placings, and has a work of separation of 0.49 J/m² for this one", "MgTe ends, before relaxing and in one cell of its face, in Mg₂Te₂, Mg₂Te₂ at 2.3 Å", "TiH₂ ends, before relaxing and in one cell of its face, in H, Ti at 0.6 Å, H at 1.3 Å, H at 2.5 Å"], "other_endings": [], "bonding": "shortest distance across 2.00 Å (H–Mg, the film's atom first); contacts within 1.17 times their covalent radii and 0.7 Å of both atoms' shortest: H–Mg 0.9 per nm² at 2.00 Å, Ti–Te 6.8 per nm² at 2.96–3.23 Å, Ti–Mg 0.9 per nm² at 3.01 Å", "structure": {"cell_A": [[0.0, 7.888, 0.0], [-14.872, 0.0, 0.0], [0.0, 0.0, 40.32]], "symbols": "Mg Mg Te Te Mg Mg Te Te Mg Mg Te Te Mg Mg Te Te Mg Mg Te Te Mg Mg Te Te Mg Mg Te Te Mg Mg Te Te Mg Mg Te Te Mg Mg Te Te Mg Mg Te Te Mg Mg Te Te Mg Mg Te Te Mg Mg Te Te Mg Mg Te Te Mg Mg Te Te H Ti H H Ti H H Ti H H Ti H H Ti H H Ti H H Ti H H Ti H H Ti H H Ti H H Ti H H Ti H H Ti H H Ti H H Ti H H Ti H H Ti H H Ti H H Ti H H Ti H H Ti H H Ti H H Ti H H Ti H H Ti H H Ti H H Ti H H Ti H H Ti H H Ti H H Ti H H Ti H H Ti H H Ti H H Ti H H Ti H H Ti H H Ti H H Ti H H Ti H H Ti H H Ti H H Ti H H Ti H H Ti H H Ti H H Ti H H Ti H H Ti H H Ti H H Ti H H Ti H H Ti H H Ti H H Ti H H Ti H", "substrate_atoms": 64, "positions_from_the_learned_potential_A": [[-7.76, 0.87, 7.33], [-4.04, 7.03, 7.33], [-2.86, 1.47, 6.61], [-6.58, 6.43, 6.61], [-7.38, 5.28, 8.99], [-3.67, 2.61, 8.99], [-2.76, 5.27, 9.06], [-6.49, 2.62, 9.07], [-7.42, 1.31, 11.34], [-3.7, 6.57, 11.34], [-2.77, 1.31, 11.34], [-6.49, 6.57, 11.34], [-7.42, 5.26, 13.62], [-3.7, 2.63, 13.62], [-2.77, 5.26, 13.62], [-6.49, 2.63, 13.62], [-7.42, 1.31, 15.9], [-3.7, 6.57, 15.9], [-2.77, 1.31, 15.9], [-6.49, 6.57, 15.9], [-7.42, 5.27, 18.15], [-3.72, 2.59, 18.16], [-2.75, 5.2, 18.14], [-6.5, 2.66, 18.13], [-7.49, 1.36, 20.36], [-3.78, 6.46, 20.37], [-2.75, 1.14, 20.36], [-6.54, 6.65, 20.42], [-7.17, 5.4, 22.78], [-3.62, 2.34, 22.67], [-2.7, 5.05, 22.52], [-6.32, 2.78, 22.36], [-0.32, 0.87, 7.33], [-11.47, 7.03, 7.33], [-10.3, 1.47, 6.61], [-14.01, 6.43, 6.61], [-14.82, 5.28, 8.99], [-11.1, 2.61, 8.99], [-10.2, 5.27, 9.06], [-13.92, 2.62, 9.07], [-14.85, 1.31, 11.34], [-11.13, 6.57, 11.34], [-10.21, 1.31, 11.34], [-13.93, 6.57, 11.34], [-14.85, 5.26, 13.62], [-11.13, 2.63, 13.62], [-10.21, 5.26, 13.62], [-13.93, 2.63, 13.62], [-14.85, 1.31, 15.9], [-11.13, 6.57, 15.9], [-10.21, 1.31, 15.9], [-13.93, 6.57, 15.9], [-14.84, 5.25, 18.16], [-11.12, 2.65, 18.16], [-10.21, 5.29, 18.2], [-13.91, 2.63, 18.18], [-0.01, 1.23, 20.35], [-11.06, 6.69, 20.44], [-10.25, 1.45, 20.55], [-13.83, 6.55, 20.47], [-14.83, 5.24, 22.64], [-11.18, 2.74, 22.83], [-10.13, 5.41, 22.74], [-14.01, 2.54, 22.64], [-4.72, 3.49, 33.71], [-5.08, 5.2, 32.92], [-4.4, 1.87, 32.33], [-5.11, 5.26, 31.08], [-4.43, 1.93, 30.42], [-4.82, 3.68, 29.81], [-4.45, 2.02, 28.54], [-4.86, 3.75, 27.91], [-5.25, 5.52, 27.32], [-4.93, 3.81, 25.99], [-6.37, 2.72, 25.25], [-4.46, 2.23, 24.68], [-3.65, 6.3, 33.71], [-4.02, 0.13, 32.92], [-3.34, 4.69, 32.33], [-4.05, 0.18, 31.08], [-3.37, 4.75, 30.42], [-3.75, 6.49, 29.81], [-3.4, 4.84, 28.53], [-3.78, 6.59, 27.92], [-4.16, 0.45, 27.27], [-3.8, 6.68, 26.01], [-5.29, 5.61, 25.47], [-3.59, 5.06, 25.04], [-2.59, 1.23, 33.71], [-2.96, 2.95, 32.92], [-2.28, 7.51, 32.33], [-2.98, 3.0, 31.08], [-2.31, 7.57, 30.42], [-2.69, 1.42, 29.81], [-2.33, 7.66, 28.53], [-2.71, 1.51, 27.92], [-3.11, 3.25, 27.29], [-2.72, 1.58, 26.03], [-4.16, 0.52, 25.4], [-2.47, 7.86, 24.57], [-1.53, 4.05, 33.71], [-1.89, 5.76, 32.92], [-1.22, 2.44, 32.33], [-1.92, 5.82, 31.08], [-1.24, 2.5, 30.42], [-1.63, 4.24, 29.81], [-1.26, 2.59, 28.53], [-1.66, 4.34, 27.9], [-2.06, 6.07, 27.21], [-1.63, 4.41, 25.98], [-3.11, 3.36, 25.42], [-1.41, 2.77, 24.75], [-0.47, 6.87, 33.71], [-0.83, 0.69, 32.92], [-0.16, 5.25, 32.33], [-0.86, 0.75, 31.08], [-0.18, 5.31, 30.42], [-0.57, 7.06, 29.81], [-0.21, 5.4, 28.53], [-0.61, 7.14, 27.9], [-0.99, 0.98, 27.22], [-0.64, 7.16, 25.98], [-2.09, 6.12, 25.27], [-0.18, 5.54, 24.62], [-14.28, 1.8, 33.71], [-14.64, 3.51, 32.92], [-13.97, 0.18, 32.33], [-14.67, 3.57, 31.08], [-13.99, 0.24, 30.42], [-14.38, 1.99, 29.81], [-14.03, 0.32, 28.53], [-14.4, 2.06, 27.9], [-14.78, 3.81, 27.27], [-14.41, 2.05, 25.98], [-1.02, 1.01, 25.33], [-14.11, 0.4, 24.66], [-13.22, 4.61, 33.71], [-13.58, 6.33, 32.92], [-12.9, 3.0, 32.33], [-13.61, 6.38, 31.08], [-12.93, 3.06, 30.42], [-13.31, 4.8, 29.81], [-12.97, 3.13, 28.53], [-13.34, 4.88, 27.93], [-13.73, 6.62, 27.31], [-13.32, 4.92, 26.05], [-14.73, 3.79, 25.38], [-12.94, 3.39, 24.92], [-12.15, 7.43, 33.71], [-12.52, 1.26, 32.92], [-11.84, 5.82, 32.33], [-12.54, 1.31, 31.08], [-11.87, 5.88, 30.42], [-12.25, 7.62, 29.81], [-11.9, 5.97, 28.53], [-12.28, 7.72, 27.9], [-12.66, 1.56, 27.21], [-12.3, 7.76, 25.99], [-13.74, 6.66, 25.47], [-12.09, 6.15, 24.73], [-11.09, 2.36, 33.71], [-11.45, 4.07, 32.92], [-10.78, 0.75, 32.33], [-11.48, 4.13, 31.08], [-10.8, 0.81, 30.42], [-11.19, 2.55, 29.81], [-10.84, 0.89, 28.53], [-11.23, 2.63, 27.91], [-11.61, 4.37, 27.29], [-11.24, 2.67, 26.03], [-12.67, 1.59, 25.27], [-10.9, 1.07, 24.52], [-10.03, 5.18, 33.71], [-10.39, 6.89, 32.92], [-9.72, 3.56, 32.33], [-10.42, 6.95, 31.08], [-9.74, 3.62, 30.42], [-10.13, 5.37, 29.81], [-9.78, 3.71, 28.53], [-10.16, 5.46, 27.93], [-10.55, 7.19, 27.23], [-10.15, 5.55, 26.04], [-11.53, 4.47, 25.4], [-9.82, 3.8, 24.9], [-8.97, 0.1, 33.71], [-9.33, 1.82, 32.92], [-8.65, 6.38, 32.33], [-9.36, 1.88, 31.08], [-8.68, 6.44, 30.42], [-9.06, 0.3, 29.81], [-8.72, 6.53, 28.54], [-9.11, 0.37, 27.92], [-9.49, 2.11, 27.31], [-9.11, 0.36, 26.04], [-10.57, 7.21, 25.3], [-8.74, 6.76, 24.79], [-7.9, 2.92, 33.71], [-8.27, 4.64, 32.92], [-7.59, 1.31, 32.33], [-8.29, 4.69, 31.08], [-7.62, 1.37, 30.42], [-8.0, 3.11, 29.81], [-7.65, 1.45, 28.54], [-8.03, 3.2, 27.92], [-8.41, 4.94, 27.31], [-8.06, 3.23, 26.01], [-9.51, 2.08, 25.46], [-7.83, 1.57, 24.69], [-6.84, 5.74, 33.71], [-7.21, 7.45, 32.92], [-6.53, 4.13, 32.33], [-7.23, 7.51, 31.08], [-6.55, 4.19, 30.42], [-6.94, 5.93, 29.81], [-6.59, 4.27, 28.54], [-6.98, 6.03, 27.95], [-7.35, 7.76, 27.28], [-7.02, 6.08, 26.08], [-8.45, 5.01, 25.42], [-6.72, 4.54, 24.77], [-5.78, 0.67, 33.71], [-6.14, 2.38, 32.92], [-5.47, 6.94, 32.33], [-6.17, 2.44, 31.08], [-5.49, 7.0, 30.42], [-5.88, 0.86, 29.81], [-5.52, 7.11, 28.54], [-5.91, 0.97, 27.91], [-6.3, 2.7, 27.22], [-5.91, 1.04, 25.98], [-7.34, 7.8, 25.42], [-5.59, 7.3, 24.65]], "relaxed_positions_A": [[-7.76, 0.87, 7.33], [-4.04, 7.03, 7.33], [-2.86, 1.47, 6.61], [-6.58, 6.43, 6.61], [-7.38, 5.28, 8.99], [-3.67, 2.61, 8.99], [-2.76, 5.27, 9.06], [-6.49, 2.62, 9.07], [-7.42, 1.31, 11.34], [-3.7, 6.57, 11.34], [-2.77, 1.31, 11.34], [-6.49, 6.57, 11.34], [-7.42, 5.26, 13.62], [-3.7, 2.63, 13.62], [-2.77, 5.26, 13.62], [-6.49, 2.63, 13.62], [-7.42, 1.31, 15.9], [-3.7, 6.57, 15.9], [-2.77, 1.31, 15.9], [-6.49, 6.57, 15.9], [-7.41, 5.23, 18.16], [-3.72, 2.55, 18.19], [-2.78, 5.17, 18.14], [-6.5, 2.61, 18.14], [-7.5, 1.27, 20.36], [-3.77, 6.36, 20.46], [-2.74, 1.05, 20.32], [-6.55, 6.55, 20.45], [-7.26, 5.07, 22.69], [-3.48, 2.26, 22.7], [-2.61, 4.96, 22.58], [-6.22, 2.55, 22.36], [-0.32, 0.87, 7.33], [-11.47, 7.03, 7.33], [-10.3, 1.47, 6.61], [-14.01, 6.43, 6.61], [-14.82, 5.28, 8.99], [-11.1, 2.61, 8.99], [-10.2, 5.27, 9.06], [-13.92, 2.62, 9.07], [-14.85, 1.31, 11.34], [-11.13, 6.57, 11.34], [-10.21, 1.31, 11.34], [-13.93, 6.57, 11.34], [-14.85, 5.26, 13.62], [-11.13, 2.63, 13.62], [-10.21, 5.26, 13.62], [-13.93, 2.63, 13.62], [-14.85, 1.31, 15.9], [-11.13, 6.57, 15.9], [-10.21, 1.31, 15.9], [-13.93, 6.57, 15.9], [-14.86, 5.22, 18.17], [-11.13, 2.66, 18.17], [-10.2, 5.29, 18.19], [-13.92, 2.6, 18.18], [-0.0, 1.16, 20.36], [-11.03, 6.69, 20.45], [-10.27, 1.46, 20.54], [-13.8, 6.5, 20.44], [-14.73, 5.22, 22.69], [-11.28, 2.71, 22.84], [-10.17, 5.4, 22.79], [-14.15, 2.4, 22.76], [-4.69, 3.43, 33.75], [-5.05, 5.15, 32.96], [-4.38, 1.82, 32.37], [-5.08, 5.2, 31.11], [-4.4, 1.88, 30.46], [-4.79, 3.62, 29.84], [-4.43, 2.03, 28.57], [-4.83, 3.76, 27.93], [-5.22, 5.53, 27.35], [-4.91, 3.9, 25.99], [-6.36, 2.85, 25.3], [-4.48, 2.32, 24.66], [-3.62, 6.25, 33.75], [-3.99, 0.07, 32.96], [-3.31, 4.64, 32.37], [-4.02, 0.13, 31.11], [-3.34, 4.7, 30.46], [-3.72, 6.44, 29.84], [-3.39, 4.84, 28.56], [-3.77, 6.61, 27.96], [-4.14, 0.47, 27.3], [-3.79, 6.74, 26.03], [-5.29, 5.71, 25.52], [-3.64, 5.15, 24.97], [-2.56, 1.18, 33.75], [-2.93, 2.89, 32.96], [-2.25, 7.45, 32.37], [-2.95, 2.95, 31.11], [-2.28, 7.51, 30.46], [-2.66, 1.37, 29.84], [-2.32, 7.67, 28.56], [-2.68, 1.54, 27.93], [-3.08, 3.28, 27.27], [-2.68, 1.65, 26.02], [-4.14, 0.61, 25.46], [-2.48, 7.9, 24.51], [-1.5, 3.99, 33.75], [-1.86, 5.71, 32.96], [-1.19, 2.38, 32.37], [-1.89, 5.76, 31.11], [-1.21, 2.44, 30.46], [-1.6, 4.19, 29.84], [-1.24, 2.59, 28.55], [-1.65, 4.35, 27.93], [-2.04, 6.08, 27.24], [-1.62, 4.46, 25.98], [-3.1, 3.43, 25.38], [-1.41, 2.84, 24.72], [-0.44, 6.81, 33.75], [-0.8, 0.64, 32.96], [-0.13, 5.2, 32.37], [-0.83, 0.69, 31.11], [-0.15, 5.26, 30.46], [-0.54, 7.0, 29.84], [-0.2, 5.41, 28.56], [-0.6, 7.16, 27.92], [-0.96, 1.0, 27.2], [-0.64, 7.22, 25.97], [-2.08, 6.18, 25.28], [-0.24, 5.58, 24.62], [-14.25, 1.74, 33.75], [-14.61, 3.46, 32.96], [-13.94, 0.13, 32.37], [-14.64, 3.51, 31.11], [-13.96, 0.19, 30.46], [-14.35, 1.93, 29.84], [-14.01, 0.32, 28.56], [-14.39, 2.06, 27.91], [-14.77, 3.8, 27.28], [-14.4, 2.09, 25.97], [-0.99, 1.06, 25.25], [-14.09, 0.4, 24.67], [-13.19, 4.56, 33.75], [-13.55, 6.27, 32.96], [-12.87, 2.94, 32.37], [-13.58, 6.33, 31.11], [-12.9, 3.01, 30.46], [-13.28, 4.75, 29.84], [-12.96, 3.13, 28.55], [-13.33, 4.89, 27.95], [-13.72, 6.62, 27.32], [-13.32, 4.94, 26.06], [-14.73, 3.84, 25.39], [-12.95, 3.41, 24.83], [-12.12, 7.38, 33.75], [-12.49, 1.2, 32.96], [-11.81, 5.76, 32.37], [-12.51, 1.26, 31.11], [-11.84, 5.82, 30.46], [-12.22, 7.57, 29.84], [-11.89, 5.96, 28.56], [-12.27, 7.72, 27.93], [-12.66, 1.56, 27.23], [-12.3, 7.78, 25.99], [-13.75, 6.66, 25.47], [-12.1, 6.2, 24.72], [-11.06, 2.3, 33.75], [-11.43, 4.02, 32.96], [-10.75, 0.69, 32.37], [-11.45, 4.07, 31.11], [-10.77, 0.75, 30.46], [-11.16, 2.5, 29.84], [-10.83, 0.89, 28.57], [-11.23, 2.64, 27.94], [-11.59, 4.37, 27.28], [-11.27, 2.69, 26.04], [-12.67, 1.62, 25.27], [-10.91, 1.11, 24.47], [-10.0, 5.12, 33.75], [-10.36, 6.84, 32.96], [-9.69, 3.51, 32.37], [-10.39, 6.89, 31.11], [-9.71, 3.57, 30.46], [-10.1, 5.31, 29.84], [-9.76, 3.7, 28.57], [-10.15, 5.47, 27.95], [-10.54, 7.19, 27.25], [-10.18, 5.58, 26.03], [-11.57, 4.48, 25.37], [-9.83, 3.84, 24.88], [-8.94, 0.05, 33.75], [-9.3, 1.76, 32.96], [-8.62, 6.33, 32.37], [-9.33, 1.82, 31.11], [-8.65, 6.39, 30.46], [-9.03, 0.24, 29.84], [-8.71, 6.53, 28.57], [-9.1, 0.38, 27.95], [-9.48, 2.12, 27.34], [-9.13, 0.42, 26.04], [-10.58, 7.26, 25.32], [-8.74, 6.86, 24.72], [-7.87, 2.87, 33.75], [-8.24, 4.58, 32.96], [-7.56, 1.25, 32.37], [-8.27, 4.64, 31.11], [-7.59, 1.32, 30.46], [-7.97, 3.06, 29.84], [-7.64, 1.46, 28.57], [-8.01, 3.22, 27.94], [-8.41, 4.95, 27.29], [-8.08, 3.31, 26.01], [-9.53, 2.16, 25.51], [-7.86, 1.69, 24.7], [-6.81, 5.68, 33.75], [-7.18, 7.4, 32.96], [-6.5, 4.07, 32.37], [-7.2, 7.46, 31.11], [-6.53, 4.13, 30.46], [-6.91, 5.88, 29.84], [-6.57, 4.28, 28.57], [-6.97, 6.04, 27.96], [-7.35, 7.79, 27.31], [-7.05, 6.16, 26.07], [-8.48, 5.1, 25.39], [-6.75, 4.63, 24.64], [-5.75, 0.61, 33.75], [-6.11, 2.33, 32.96], [-5.44, 6.89, 32.37], [-6.14, 2.38, 31.11], [-5.46, 6.95, 30.46], [-5.85, 0.8, 29.84], [-5.51, 7.11, 28.58], [-5.89, 0.98, 27.94], [-6.28, 2.71, 27.26], [-5.91, 1.12, 25.97], [-7.37, 7.91, 25.45], [-5.58, 7.39, 24.63]], "largest_force_eV_per_A": 0.06}, "run_times": ["structure search with the learned potential PET-MAD and D3 (232 atoms): 318 s on 16 vCPUs (AMD EPYC).", "r²SCAN+rVV10 potentials and edges of a bulk crystal in our DFT code (4 atoms): 13 s on 16 vCPUs (AMD EPYC).", "HSE06 band edges of a bulk crystal in our DFT code (4 atoms): 11 s on 16 vCPUs (AMD EPYC).", "r²SCAN+rVV10 relaxation of a slab in our DFT code, 3 runs (64 to 232 atoms): 145 to 844 s each on 16 vCPUs (Intel Xeon).", "r²SCAN+rVV10 single point of a slab in our DFT code, 3 runs (64 to 232 atoms): 56 to 804 s each on 16 vCPUs (Intel Xeon)."]}